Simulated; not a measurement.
{"material": "amorphous Ge₁₇Se₈₃", "family": "chalcogenide glasses", "design": {"Ge": 17, "As": 0, "Sb": 0, "Si": 0, "Ga": 0, "chalcogens": {"Se": 100}}, "nominal_atomic_percent": {"Ge": 17, "Se": 83.0}, "method": "One small cell of this glass, which a learned potential quenched from the melt. r²SCAN-D3 in the DFT code relaxed the atoms without spin, in a cell whose volume the potential had set, and HSE06 was run on the result. A gap lies between a cell's highest filled and lowest empty levels at Γ. The gap without tail states leaves about four orbitals per hundred atoms out of each band. The formation energy is from the elements' crystals, with no correction. The quench is many orders of magnitude faster than any real melt's, and the glass has no hydrogen or pores, so a deposited film may be denser or lighter. This composition may crystallise or unmix when it is really melted. In tests r²SCAN-D3 lowered the potential's resting cells by 20 to 75 meV/atom, so the potential's structures are approximate.", "check_against_measurements": "None of these values has been checked against measurements.", "atoms_in_the_cell": {"Ge": 13, "Se": 65}, "shows_crystalline_order": false, "formation_energy_ev_per_atom": -0.056, "r2scan_gap_ev": 1.412, "r2scan_gap_without_tail_states_ev": 1.831, "hse06_gap_ev": 1.991, "hse06_gap_without_tail_states_ev": 2.438, "relaxation": {"converged": true, "steps": 33, "energy_change_ev": -3.816, "largest_force_left_ev_per_angstrom": 0.053}, "structure_from_the_learned_potential": {"cubic_cell_side_angstrom": 13.59, "positions_angstrom": {"Ge": [[0.685, 6.198, 11.967], [11.168, 9.069, 8.529], [0.759, 7.863, 1.536], [4.561, 10.252, 10.968], [3.831, 5.501, 6.714], [3.087, 7.081, 9.329], [2.163, 5.276, 3.508], [5.586, 12.384, 8.464], [7.653, 5.144, 11.589], [11.306, 0.142, 11.85], [4.763, 0.558, 5.192], [8.256, 1.717, 13.105], [8.854, 6.905, 9.352]], "Se": [[8.379, 7.401, 11.64], [6.832, 11.918, 0.872], [4.909, 7.927, 10.633], [2.36, 4.054, 5.54], [12.036, 6.07, 12.778], [1.728, 10.54, 12.911], [7.817, 8.42, 7.796], [5.472, 8.651, 3.984], [5.056, 1.598, 3.089], [10.339, 10.322, 10.375], [2.683, 10.981, 9.719], [6.392, 3.647, 4.913], [0.467, 1.062, 0.311], [10.103, 6.318, 3.979], [6.52, 11.48, 10.438], [4.353, 5.346, 2.551], [0.861, 2.175, 8.099], [6.135, 5.639, 6.012], [11.905, 11.882, 13.234], [11.484, 3.761, 6.164], [2.432, 0.123, 5.466], [9.669, 9.346, 6.707], [2.251, 6.782, 0.036], [7.386, 12.478, 6.925], [4.546, 0.895, 8.838], [9.58, 5.119, 5.9], [4.082, 10.733, 13.247], [11.197, 6.769, 9.041], [12.667, 11.649, 6.657], [13.071, 10.894, 4.462], [7.941, 7.602, 3.77], [3.88, 13.417, 2.016], [3.04, 7.719, 7.015], [1.827, 2.932, 0.706], [10.656, 1.714, 5.361], [12.042, 7.455, 1.083], [4.492, 7.688, 2.164], [1.037, 10.242, 1.567], [8.964, 0.093, 11.546], [1.136, 3.979, 11.191], [12.114, 2.075, 12.98], [7.807, 4.773, 9.249], [13.345, 9.766, 7.891], [5.89, 1.32, 13.138], [12.583, 0.913, 4.249], [5.157, 2.887, 11.545], [13.466, 4.018, 9.203], [1.166, 7.389, 3.847], [8.877, 9.409, 2.575], [8.954, 1.384, 1.773], [5.468, 2.068, 6.896], [5.528, 4.952, 12.616], [0.722, 0.552, 9.795], [12.356, 10.247, 11.612], [0.908, 7.661, 10.111], [7.445, 9.632, 0.726], [11.772, 12.493, 3.314], [6.043, 12.129, 5.04], [0.512, 4.01, 2.3], [12.071, 13.519, 9.583], [1.834, 0.005, 3.181], [3.877, 10.915, 7.675], [3.777, 4.816, 8.994], [9.266, 3.833, 12.746], [8.851, 12.638, 1.931]]}}, "structure_relaxed_by_dft": {"cubic_cell_side_angstrom": 13.59, "positions_angstrom": {"Ge": [[0.683, 6.192, 11.979], [10.75, 8.746, 7.942], [1.001, 7.965, 1.608], [4.474, 10.21, 11.129], [3.786, 5.398, 6.893], [3.0, 7.121, 9.346], [2.383, 5.224, 3.541], [5.694, 12.4, 8.698], [7.398, 5.244, 11.734], [11.476, 0.177, 11.873], [4.987, 0.819, 5.364], [8.235, 1.77, 13.086], [8.415, 6.902, 9.414]], "Se": [[8.303, 7.442, 11.729], [6.9, 12.16, 1.64], [4.896, 7.942, 10.545], [2.504, 3.955, 5.534], [12.192, 6.154, 13.086], [1.823, 11.053, 13.371], [7.421, 8.691, 8.137], [6.656, 8.099, 3.279], [5.274, 1.731, 3.171], [10.169, 10.327, 9.64], [2.737, 11.153, 9.816], [7.01, 4.353, 4.888], [0.902, 1.093, 0.381], [10.529, 4.351, 4.011], [6.435, 11.503, 10.748], [4.515, 5.144, 2.487], [0.864, 2.434, 7.968], [5.916, 6.058, 6.041], [12.051, 11.512, 12.551], [9.867, 2.566, 7.191], [2.711, 0.131, 5.68], [8.97, 8.785, 6.367], [2.355, 6.949, 13.543], [7.537, 12.478, 7.245], [4.615, 0.958, 8.836], [9.317, 4.66, 5.836], [4.175, 10.608, 13.452], [10.67, 6.546, 8.821], [13.37, 11.124, 7.277], [0.23, 11.682, 5.065], [8.553, 7.482, 2.083], [3.773, 0.115, 2.299], [3.02, 7.659, 7.023], [1.797, 3.263, 0.47], [9.628, 1.086, 5.488], [12.363, 8.092, 0.784], [4.909, 7.401, 1.878], [1.35, 10.325, 1.927], [9.104, 0.139, 11.619], [0.649, 3.895, 11.307], [12.138, 1.477, 0.186], [7.328, 4.802, 9.402], [12.949, 8.809, 7.123], [5.896, 1.314, 13.08], [11.626, 1.013, 4.17], [5.113, 2.9, 11.537], [13.203, 3.958, 9.142], [1.459, 7.363, 3.892], [9.366, 9.546, 1.216], [8.956, 1.752, 1.732], [5.79, 2.162, 7.165], [5.271, 4.941, 12.705], [0.471, 0.362, 9.147], [12.402, 10.44, 10.533], [0.824, 7.645, 10.12], [7.698, 10.596, 0.016], [11.85, 12.281, 3.956], [6.133, 12.268, 5.383], [0.625, 4.21, 2.279], [11.766, 0.493, 9.538], [1.903, 0.742, 3.538], [3.992, 10.979, 7.829], [3.467, 4.794, 9.165], [9.077, 3.969, 12.808], [8.947, 13.054, 2.32]]}}, "run_times": ["a learned potential's quench at 0.5 K/ps in LAMMPS, 4 melts to a run, 4 runs (400 atoms): 4,042 to 4,961 s each on 4 vCPUs (AMD EPYC, Intel Xeon).", "a learned potential's quench of 6 small cells in LAMMPS (81 atoms): 242 s on 4 vCPUs (AMD EPYC).", "r²SCAN-D3 relaxation, 6 runs (78 to 82 atoms): 288 to 398 s each on 16 vCPUs (AMD EPYC, Intel Xeon).", "r²SCAN-D3 single point, 6 runs (78 to 82 atoms): 11 to 29 s each on 16 vCPUs (AMD EPYC, Intel Xeon).", "HSE06 single point, 6 runs (78 to 82 atoms): 45 to 91 s each on 16 vCPUs (AMD EPYC, Intel Xeon)."]}